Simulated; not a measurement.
{"formula": "Y5Mg13Zn5", "space_group": "Cmcm", "property": "Bader charges", "method": {"name": "r²SCAN, with Bader's analysis of the density", "program": "our DFT code", "known_error": "In our tests on over 100 crystals, our DFT code's and VASP's mean charges of an element differed by 0.01 e in the median, and by about 0.3 e at most, in perchlorates, where our DFT code's match a calculation with all the electrons."}, "notes": ["Sites are numbered by element in the order of the structure's list, and are given only where an element's atoms differ by 0.05 e or more.", "A Bader charge is not an oxidation state: in a salt it's usually smaller, and in an alloy it also counts how the atoms share the space.", "Our own script averages the atoms' charges, and gives any maximum of the density on a bond between two like atoms of a non-metal or metalloid to those atoms.", "Electrons between the atoms, as in an electride, count as an atom's unless the density has a maximum there."], "structure": {"cell": {"a": 4.506, "b": 18.219, "c": 25.213}, "sites": [["Y", "4c", 0, 0.436, 0.25], ["Y", "8f", 0, 0.3232, 0.6433], ["Y", "8f", 0, 0.4806, 0.1049], ["Mg", "4a", 0, 0, 0], ["Mg", "4c", 0, 0.1928, 0.25], ["Mg", "4c", 0, 0.7968, 0.25], ["Mg", "8f", 0, 0.0499, 0.1896], ["Mg", "8f", 0, 0.1518, 0.5669], ["Mg", "8f", 0, 0.2353, 0.0442], ["Mg", "8f", 0, 0.3117, 0.1556], ["Mg", "8f", 0, 0.3843, 0.5184], ["Zn", "4c", 0, 0.5988, 0.25], ["Zn", "8f", 0, 0.1005, 0.6691], ["Zn", "8f", 0, 0.0961, 0.0863]], "relaxed_in": "r²SCAN", "starting_structure": "a guess, made by putting other elements into another crystal's structure, and relaxing or resizing it with learned potentials"}, "values": {"mean_charges_e": {"Y": 1.4, "Mg": 0.63, "Zn": -3.05}, "charges_of_unlike_sites_e": {"Y1": 1.45, "Y2": 1.36, "Y3": 1.41, "Mg1": 0.71, "Mg2": 0.43, "Mg3": 0.99, "Mg4": 1.29, "Mg5": 0.09, "Mg6": 0.31, "Mg7": 0.68, "Mg8": 0.67, "Zn1": -3.2, "Zn2": -2.99, "Zn3": -3.02}, "mean_basin_volumes_Å3": {"Y": 19.7, "Mg": 16.0, "Zn": 42.2}}, "ground_state": {"method": "r²SCAN", "program": "our DFT code", "energy_above_hull_meV_per_atom": 0, "magnetic_order": "none"}, "run_times": {"this_property": ["Our DFT code, r²SCAN single point with Bader charges (46 atoms, 90 k-points): 68 s on 16 vCPUs (AMD EPYC)."]}}